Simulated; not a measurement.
{"formula": "LaYRu2Sn2", "space_group": "Cm", "property": "Bader charges", "method": {"name": "r²SCAN, with Bader's analysis of the density", "program": "our DFT code", "known_error": "In our tests on over 100 crystals, our DFT code's and VASP's mean charges of an element differed by 0.01 e in the median, and by about 0.3 e at most, in perchlorates, where our DFT code's match a calculation with all the electrons."}, "notes": ["Sites are numbered by element in the order of the structure's list, and are given only where an element's atoms differ by 0.05 e or more.", "A Bader charge is not an oxidation state: in a salt it's usually smaller, and in an alloy it also counts how the atoms share the space.", "Our own script averages the atoms' charges, and gives any maximum of the density on a bond between two like atoms of a non-metal or metalloid to those atoms.", "Electrons between the atoms, as in an electride, count as an atom's unless the density has a maximum there.", "The values leave out spin–orbit coupling."], "structure": {"cell": {"a": 11.611, "b": 4.767, "c": 5.19, "beta": 102.99}, "sites": [["La", "2a", 0, 0, 0], ["Y", "2a", 0.258, 0, 0.6468], ["Ru", "2a", 0.3271, 0, 0.1918], ["Ru", "2a", 0.9429, 0, 0.4933], ["Sn", "2a", 0.5453, 0, 0.5083], ["Sn", "2a", 0.7262, 0, 0.1433]], "relaxed_in": "r²SCAN", "starting_structure": "a guess, made by putting other elements into another crystal's structure, and relaxing or resizing it with learned potentials"}, "values": {"mean_charges_e": {"La": 1.29, "Y": 1.62, "Ru": -1.12, "Sn": -0.33}, "charges_of_unlike_sites_e": {"Ru1": -1.19, "Ru2": -1.06}, "mean_basin_volumes_Å3": {"La": 22.5, "Y": 17.0, "Ru": 23.4, "Sn": 26.8}}, "ground_state": {"method": "r²SCAN", "program": "our DFT code", "energy_above_hull_meV_per_atom": 72, "magnetic_order": "none"}, "run_times": {"this_property": ["Our DFT code, r²SCAN single point with Bader charges (6 atoms, 750 k-points): 20 s on 16 vCPUs (AMD EPYC)."]}}